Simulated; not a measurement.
{"formula": "HfAs2O7", "space_group": "P2_1/c", "property": "orbital make-up of the electronic states", "method": {"name": "r²SCAN, with Löwdin's projections of the states", "program": "our DFT code", "known_error": "In our tests on 61 crystals, our DFT code and VASP agreed within 0.05 eV on a centre and 1 point on a share nine times in ten, but another choice of orbitals often changes a share by 10 to 60% of itself, and typically moves a centre by 0.1 eV, or by 0.3 for an early metal's d and 0.7 for a metal's p."}, "notes": ["Our DFT code projects the states on free atoms' orbitals, made orthogonal by Löwdin's method, and our own script averages over energy, so counts and shares are approximate.", "A shell's centre is the mean energy of the middle 80% of its filled states, over all its element's atoms, and its marks are the means around their 10% and 90% points. Its count includes its share of the bonds, so a formally empty shell has one too.", "What a shell has below the lowest energy that is counted, as in the 2s bands of N, O and F, is left out, so its count can be short.", "Energies are from the valence-band top, and states are counted down to −12 eV, or −17 for As 4s. A shell may have gaps between its marks, so its centre is a mean and needn't be a level. Weight in a distant band can pull a mark far out, and the centre too.", "The shares of the highest filled and the lowest empty state are means over any states that are degenerate with them. Those within 0.3 eV can differ, since a flatter band nearby can outweigh that state.", "The rest of the states lies in shells that aren't named, such as most elements' outer s, or in no orbital, as between the atoms. At the lowest empty state it is so large that the named shells are a poor description. Most metals' empty p shells aren't projected on, so their neighbours' counts and shares take in part of that weight.", "These states are calculated without spin–orbit coupling, which would split Hf 5d.", "The remaining notes are on the crystal's structure and ground state.", "The gap in r²SCAN is typically 20 to 30% too narrow, by our tests."], "values": {"filled_shells": {"Hf 5d": {"electrons_per_atom": 1.7, "centre_eV": -3.08, "lower_mark_eV": -6.4, "upper_mark_eV": -1.2}, "As 4s": {"electrons_per_atom": 0.5, "centre_eV": -8.41, "lower_mark_eV": -9.6, "upper_mark_eV": -6.7}, "As 4p": {"electrons_per_atom": 1.1, "centre_eV": -4.53, "lower_mark_eV": -6.4, "upper_mark_eV": -2.0}, "O 2p": {"electrons_per_atom": 5.0, "centre_eV": -2.05, "lower_mark_eV": -5.8, "upper_mark_eV": -0.3}}, "shares_within_0.3_eV_of_the_valence_band_top_percent": {"O 2p": 98, "the rest": 1}, "shares_within_0.3_eV_of_the_conduction_band_bottom_percent": {"As 4s": 32, "O 2p": 20, "Hf 5d": 16, "As 4p": 2, "the rest": 29}, "shares_of_the_highest_filled_state_percent": {"O 2p": 98, "the rest": 1}, "shares_of_the_lowest_empty_state_percent": {"As 4s": 31, "O 2p": 19, "Hf 5d": 1, "As 4p": 1, "the rest": 49}}, "structure": {"cell": {"a": 5.423, "b": 13.27, "c": 10.186, "beta": 121.48}, "sites": [["Hf", "4e", 0.1314, 0.1531, 0.345], ["As", "4e", 0.2828, 0.6865, 0.5653], ["As", "4e", 0.3901, 0.0204, 0.69], ["O", "4e", 0.0191, 0.6768, 0.3828], ["O", "4e", 0.1395, 0.5282, 0.2186], ["O", "4e", 0.1822, 0.7457, 0.1666], ["O", "4e", 0.2676, 0.1197, 0.5729], ["O", "4e", 0.3294, 0.5623, 0.6314], ["O", "4e", 0.4036, 0.2233, 0.9112], ["O", "4e", 0.4621, 0.0665, 0.3649]], "relaxed_in": "r²SCAN", "starting_structure": "a guess, made by putting other elements into another crystal's structure, and relaxing or resizing it with learned potentials"}, "ground_state": {"method": "r²SCAN", "program": "our DFT code", "energy_above_hull_meV_per_atom": 0, "magnetic_order": "none"}, "run_times": {"this_property": ["Our DFT code, r²SCAN single point with density of states (40 atoms, 45 k-points, 350-point k-mesh for the density of states): 1.9 min on 16 vCPUs (AMD EPYC)."]}}